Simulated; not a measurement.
{"material": "I4/mmm TiAl₃(112) on R-3m Bi₂GeTe₄(0001)", "family": "metals on semiconductors and insulators", "design": {"substrate": "Bi2GeTe4", "film": "TiAl3", "fit": 1}, "method": "One abrupt interface between two stoichiometric slabs in vacuum, at 0 K, with the film strained to the substrate. Indices are on the axes of each space group's standard setting. Each crystal was relaxed beforehand in r²SCAN+rVV10 in VASP. The learned potential PET-MAD ranked its faces and endings, and with D3 chose the arrangement, and but for magnetic metals and some other magnets set the film's thinning and inner displacements and each slab's far face, which DFT holds as they are. r²SCAN+rVV10 in our DFT code (PAW, 480 eV, dipole correction) relaxed up to 6 Å on each side of the interface, and the same atoms of each slab alone, for up to three pairs of endings. The values are those of the pair with the highest work of separation less the cost of its two cuts, which is the potential's less what the bare slabs gain in DFT. Band edges are those of the unstrained bulk crystals in HSE06, plus any spin–orbit shift, lined up by the atoms' potentials in each slab's middle, and followed to the interface along any field there. The spin–orbit shifts of Bi₂GeTe₄ are HSE06's own, on that build. They're how far the whole zone's edges move, against the mean potential, when the coupling is turned on.", "check_against_measurements": {"summary": "The barriers were compared with published measurements on 249 pairs, whatever face was measured and with a pair's two barriers related by its measured gap, and were 0.45 eV off for electrons and 0.53 for holes (root mean square), with the largest misses on wide gaps. Their differences between two substrates under one metal beat predicting none, though for electrons only narrowly without the gaps of over 5 eV, but those between two metals on one substrate didn't: they were 0.44 eV off against 0.38, though 70% of those measured at 0.2 eV or more had the right sign. The works were compared with those of 62 pairs, mostly from liquid drops on ceramics or glass and then raised by 28% (the median by which the solid metals' calculated surface energies exceed their liquids' measured surface tensions), and were 0.76 J/m² too high on average, most of all on nitrides, SiC and diamond, and their differences were worse than predicting none (1.04 against 0.54 J/m²). The dipole is unchecked. Where two metals' barriers were calculated to differ by 0.65 eV or more, the measured difference was typically a third of that, so a ranking of metals is the calculation's, and may not hold in real contacts. The 25 electron barriers that were calculated at 0.6 eV or less, with 1.5 eV or more for holes, were 0.5 eV too low on average. About a fifth of the library was added after this comparison: most of its magnets, ordered alloys and semimetals, every crystal of over 24 atoms, and those with Pr, Nd or a noble gas. Eleven electron barriers with those metals, seven of them Cr's, were then 0.77 eV off, or 0.43 without Cr on BN, which was 2.2 eV too low. Three more were stopped unfinished.", "properties": {"electron barrier": {"bar": "missed, with an error in a change of substrate of 0.63 eV, against a bar of 0.40 and 1.31 for predicting no change", "least_change_taken_as_resolved": "0.65 eV"}, "hole barrier": {"bar": "missed, with an error in a change of substrate of 0.80 eV, against a bar of 0.40 and 1.71 for predicting no change", "least_change_taken_as_resolved": "0.8 eV"}}, "failed": {"a barrier's change between two metals on one substrate": "an error of 0.44 eV, against a bar of 0.40 and 0.38 for predicting no change", "work of separation": "an error in a change of 1.04 J/m², against a bar of 0.45 and 0.54 for predicting no change"}}, "known_limit": "Against measurements of liquid metals on crystals with a gap, this method's works of separation did worse than predicting no change. They are those of ideal, clean faces, and can be many times the measured ones, above all on diamond, SiC and nitrides. Our DFT code often warns that a k-mesh, which is shifted off Γ, lacks the crystal's symmetry. For 107 bulk crystals with that warning, the HSE06 gaps were within 0.1 eV of VASP's. Its effect on the slabs is untested.", "warnings": ["Nothing tests how far the two crystals would react in time, or whether this interface could be grown. Other faces, endings or oxygen contents can give very different values."], "caution": "Some of these results are doubtful; see the notes after them.", "substrate": {"formula": "Bi2GeTe4", "space_group": "R-3m", "lattice_lengths_A": [4.333, 4.333, 42.277], "face": "(0001)", "cells_in_the_ending": 1, "outer_planes_before_relaxing": "Te, Bi at 1.7 Å", "on_the_relaxed_bare_face": "each element's outermost atom lies at a depth of 0.0 Å for Te, 1.7 Å for Bi and 5.5 Å for Ge", "hse06_gap_eV": 0.11, "r2scan_rvv10_gap_without_spin_orbit_coupling_eV": 0.88, "spin_orbit_coupling_included": true, "bare_ionisation_energy_eV": 5.12, "bare_electron_affinity_eV": 5.01}, "film": {"formula": "TiAl3", "space_group": "I4/mmm", "lattice_lengths_A": [3.816, 3.816, 8.548], "face": "(112)", "cells_in_the_ending": 1, "outer_planes_before_relaxing": "TiAl₃, TiAl₃ at 2.3 Å", "on_the_relaxed_bare_face": "each element's outermost atom lies at a depth of 0.0 Å for Al and 0.2 Å for Ti", "note": "The lattice lengths are the unstrained crystal's, and the bare levels the strained film's.", "bare_work_function_eV": 4.19}, "fit": "3 cells of TiAl₃(112) on 5 of Bi₂GeTe₄(0001), with [1-31] along [10-10], in 81.3 Å² and 142 atoms; the film is strained by +3.5% and −4.0% in the plane and −0.2% along its normal", "values": {"electron_barrier_eV": null, "hole_barrier_eV": null, "work_of_separation_J_per_m2": 0.85, "shortest_distance_across_A": 2.76, "interface_dipole_eV": null}, "standard_errors": {"electron_barrier_eV": null, "hole_barrier_eV": null, "interface_dipole_eV": null}, "definitions": {"electron_barrier_eV": "The substrate's conduction edge less the Fermi level.", "hole_barrier_eV": "The Fermi level less the substrate's valence edge.", "work_of_separation_J_per_m2": "The energy to part the interface into two relaxed slabs, with the film still strained.", "shortest_distance_across_A": "The shortest distance between an atom of the substrate and one of the film.", "interface_dipole_eV": "How far joining raises the film's levels against the substrate's, from where a common vacuum level puts them.", "standard_errors": "Rough allowances for tied endings, a field in a slab, charge in r²SCAN's bands or a semimetal's gap on the k-mesh. They aren't statistical, and leave out the method's own error."}, "search": ["the learned potential PET-MAD, with D3's dispersion, relaxed 32 placings, and has a work of separation of 1.05 J/m² for this one", "Bi₂GeTe₄ ends, before relaxing and in one cell of its face, in Te, Bi at 1.7 Å", "TiAl₃ ends, before relaxing and in one cell of its face, in TiAl₃, TiAl₃ at 2.3 Å"], "other_endings": [], "bonding": "shortest distance across 2.76 Å (Ti–Te, the film's atom first); contacts within 1.17 times their covalent radii and 0.7 Å of both atoms' shortest: Ti–Te 4.9 per nm² at 2.76–3.25 Å, Al–Te 4.9 per nm² at 2.83–2.93 Å", "structure": {"cell_A": [[0.0, 7.504, 0.0], [-10.831, -3.752, 0.0], [0.0, 0.0, 53.76]], "symbols": "Te Bi Te Ge Te Bi Te Te Bi Te Ge Te Bi Te Te Bi Te Ge Te Bi Te Te Bi Te Ge Te Bi Te Te Bi Te Ge Te Bi Te Te Bi Te Ge Te Bi Te Te Bi Te Ge Te Bi Te Te Bi Te Ge Te Bi Te Te Bi Te Ge Te Bi Te Te Bi Te Ge Te Bi Te Ti Al Al Al Ti Al Al Al Ti Al Al Al Ti Al Al Al Ti Al Al Al Ti Al Al Al Ti Al Al Al Ti Al Al Al Ti Al Al Al Ti Al Al Al Ti Al Al Al Ti Al Al Al Ti Al Al Al Ti Al Al Al Ti Al Al Al Ti Al Al Al Ti Al Al Al Ti Al Al Al", "substrate_atoms": 70, "positions_from_the_learned_potential_A": [[-6.5, 1.25, 7.33], [-10.83, 3.75, 9.08], [-8.66, 2.5, 11.18], [-6.5, 1.25, 12.82], [-10.83, 3.75, 14.47], [-8.67, 2.5, 16.56], [-6.5, 1.25, 18.31], [-6.5, 3.75, 21.43], [-8.67, 2.5, 23.17], [-6.5, 1.25, 25.27], [-8.67, -0.0, 26.91], [-8.57, 2.45, 28.68], [-6.44, 1.25, 30.62], [-8.7, 0.04, 32.47], [-2.16, 1.25, 7.33], [-6.49, 3.75, 9.08], [-4.33, 2.5, 11.18], [-2.17, 1.25, 12.82], [-6.5, 3.75, 14.47], [-4.33, 2.5, 16.56], [-2.17, 1.25, 18.31], [-2.17, 3.75, 21.43], [-4.33, 2.5, 23.17], [-2.17, 1.25, 25.27], [-4.33, -0.0, 26.91], [-4.37, 2.52, 28.62], [-2.21, 1.23, 30.55], [-4.1, -0.13, 32.66], [-4.33, 5.0, 7.33], [-8.66, 0.0, 9.08], [-6.5, -1.25, 11.18], [-4.33, 5.0, 12.82], [-8.67, -0.0, 14.47], [-6.5, -1.25, 16.56], [-4.33, 5.0, 18.31], [-4.33, -0.0, 21.43], [-6.5, -1.25, 23.17], [-4.33, 5.0, 25.27], [-6.5, 3.75, 26.91], [-6.59, -1.3, 28.63], [-4.32, 5.04, 30.59], [-6.43, 3.72, 32.38], [-8.66, -2.5, 7.33], [-2.16, 3.75, 9.08], [-10.83, -1.25, 11.18], [-8.67, -2.5, 12.82], [-2.17, 3.75, 14.47], [-10.83, -1.25, 16.56], [-8.67, -2.5, 18.31], [-8.67, -0.0, 21.43], [-10.83, -1.25, 23.17], [-8.67, -2.5, 25.27], [0.0, 0.0, 26.91], [-10.82, -1.19, 28.65], [-8.69, -2.47, 30.65], [-0.19, 0.1, 32.64], [-10.83, 1.25, 7.33], [-4.33, 0.0, 9.08], [-2.16, 6.26, 11.18], [-10.83, 1.25, 12.82], [-4.33, -0.0, 14.47], [-2.17, 6.25, 16.56], [-10.83, 1.25, 18.31], [-0.0, 7.5, 21.43], [-2.17, 6.25, 23.17], [-10.83, 1.25, 25.27], [-2.17, 3.75, 26.91], [-2.16, 6.27, 28.55], [-0.0, 5.1, 30.65], [-2.21, 3.75, 32.32], [-10.03, 3.84, 46.31], [-0.83, 5.54, 46.43], [-9.04, 1.05, 46.39], [-7.25, 2.85, 46.4], [-1.93, 6.78, 44.16], [-0.16, 1.18, 44.08], [-8.26, 3.96, 44.12], [-10.07, 2.1, 44.11], [-8.35, 2.26, 41.84], [-10.16, 0.38, 41.84], [-0.22, 6.94, 41.85], [-9.25, -2.43, 41.84], [-0.35, 5.2, 39.56], [-9.38, 3.33, 39.56], [-10.28, -1.37, 39.57], [-1.26, 0.52, 39.56], [-10.38, -3.08, 37.25], [-1.36, 6.31, 37.3], [-9.45, 1.58, 37.35], [-7.67, 3.51, 37.32], [-9.48, -0.14, 35.11], [-7.88, 1.93, 35.0], [-8.69, -2.91, 35.09], [-10.45, 2.62, 35.09], [-6.42, 0.09, 46.31], [-8.05, -1.96, 46.43], [-5.43, 4.8, 46.39], [-3.64, -0.9, 46.4], [-9.15, -0.73, 44.16], [-7.38, 1.18, 44.08], [-4.65, 0.2, 44.12], [-6.46, -1.65, 44.11], [-4.74, -1.5, 41.84], [-6.55, 4.13, 41.84], [-7.44, -0.56, 41.85], [-5.64, 1.33, 41.84], [-7.57, -2.3, 39.56], [-5.77, -0.43, 39.56], [-6.67, 2.38, 39.57], [-8.48, 0.52, 39.56], [-6.78, 0.68, 37.23], [-8.56, -1.22, 37.36], [-5.84, 5.34, 37.34], [-4.06, -0.24, 37.23], [-5.95, 3.64, 35.08], [-4.24, 5.59, 35.0], [-5.14, 0.96, 35.04], [-6.86, -1.13, 35.1], [-2.81, 3.84, 46.31], [-4.44, 1.79, 46.43], [-1.82, 1.05, 46.39], [-0.02, 2.85, 46.4], [-5.54, 3.03, 44.16], [-3.77, 4.94, 44.08], [-1.04, 3.96, 44.12], [-2.85, 2.1, 44.11], [-1.13, 2.26, 41.84], [-2.94, 0.38, 41.84], [-3.83, 3.19, 41.85], [-2.03, 5.08, 41.84], [-3.96, 1.45, 39.56], [-2.16, 3.33, 39.56], [-3.06, 6.13, 39.57], [-4.87, 4.27, 39.56], [-3.14, 4.42, 37.23], [-4.95, 2.55, 37.34], [-2.24, 1.59, 37.28], [-0.45, 3.5, 37.31], [-2.28, -0.15, 34.96], [-0.62, 1.9, 35.01], [-1.39, 4.56, 34.99], [-3.31, 2.71, 35.0]], "relaxed_positions_A": [[-6.5, 1.25, 7.33], [-10.83, 3.75, 9.08], [-8.66, 2.5, 11.18], [-6.5, 1.25, 12.82], [-10.83, 3.75, 14.47], [-8.67, 2.5, 16.56], [-6.5, 1.25, 18.31], [-6.5, 3.75, 21.43], [-8.67, 2.5, 23.17], [-6.5, 1.25, 25.27], [-8.67, 0.0, 26.91], [-8.63, 2.48, 28.61], [-6.39, 1.29, 30.64], [-8.67, 0.04, 32.49], [-2.16, 1.25, 7.33], [-6.49, 3.75, 9.08], [-4.33, 2.5, 11.18], [-2.17, 1.25, 12.82], [-6.5, 3.75, 14.47], [-4.33, 2.5, 16.56], [-2.17, 1.25, 18.31], [-2.17, 3.75, 21.43], [-4.33, 2.5, 23.17], [-2.17, 1.25, 25.27], [-4.33, 0.0, 26.91], [-4.38, 2.51, 28.57], [-2.26, 1.27, 30.54], [-4.09, -0.15, 32.7], [-4.33, 5.0, 7.33], [-8.66, 0.0, 9.08], [-6.5, -1.25, 11.18], [-4.33, 5.0, 12.82], [-8.67, 0.0, 14.47], [-6.5, -1.25, 16.56], [-4.33, 5.0, 18.31], [-4.33, 0.0, 21.43], [-6.5, -1.25, 23.17], [-4.33, 5.0, 25.27], [-6.5, 3.75, 26.91], [-6.55, -1.28, 28.57], [-4.29, 5.05, 30.64], [-6.41, 3.74, 32.4], [-8.66, -2.5, 7.33], [-2.16, 3.75, 9.08], [-10.83, -1.25, 11.18], [-8.67, -2.5, 12.82], [-2.17, 3.75, 14.47], [-10.83, -1.25, 16.56], [-8.67, -2.5, 18.31], [-8.67, 0.0, 21.43], [-10.83, -1.25, 23.17], [-8.67, -2.5, 25.27], [0.0, 0.0, 26.91], [-10.83, -1.21, 28.6], [-8.68, -2.43, 30.62], [-0.13, 0.11, 32.58], [-10.83, 1.25, 7.33], [-4.33, 0.0, 9.08], [-2.16, 6.26, 11.18], [-10.83, 1.25, 12.82], [-4.33, 0.0, 14.47], [-2.17, 6.25, 16.56], [-10.83, 1.25, 18.31], [0.0, 7.5, 21.43], [-2.17, 6.25, 23.17], [-10.83, 1.25, 25.27], [-2.17, 3.75, 26.91], [-2.13, 6.3, 28.52], [-0.01, 5.12, 30.67], [-2.21, 3.77, 32.38], [-10.03, 3.82, 46.35], [-0.83, 5.52, 46.47], [-9.05, 1.03, 46.44], [-7.25, 2.83, 46.44], [-1.93, 6.76, 44.21], [-0.16, 1.17, 44.13], [-8.26, 3.94, 44.16], [-10.08, 2.09, 44.16], [-8.35, 2.24, 41.89], [-10.16, 0.36, 41.89], [-0.22, 6.92, 41.89], [-9.25, -2.44, 41.89], [-0.35, 5.18, 39.61], [-9.38, 3.31, 39.61], [-10.28, -1.39, 39.62], [-1.26, 0.5, 39.61], [-10.39, -3.09, 37.28], [-1.37, 6.3, 37.35], [-9.46, 1.57, 37.37], [-7.67, 3.48, 37.35], [-9.47, -0.15, 35.12], [-7.88, 1.92, 34.99], [-8.68, -2.9, 35.1], [-10.45, 2.63, 35.13], [-6.42, 0.07, 46.35], [-8.06, -1.98, 46.47], [-5.44, 4.78, 46.44], [-3.64, -0.92, 46.44], [-9.15, -0.74, 44.21], [-7.39, 1.17, 44.13], [-4.65, 0.19, 44.16], [-6.46, -1.66, 44.16], [-4.74, -1.51, 41.89], [-6.55, 4.12, 41.89], [-7.45, -0.58, 41.89], [-5.64, 1.31, 41.89], [-7.58, -2.32, 39.61], [-5.77, -0.44, 39.61], [-6.67, 2.36, 39.62], [-8.48, 0.5, 39.61], [-6.79, 0.66, 37.26], [-8.56, -1.24, 37.38], [-5.85, 5.33, 37.38], [-4.06, -0.27, 37.29], [-5.94, 3.63, 35.12], [-4.21, 5.58, 35.03], [-5.12, 0.93, 35.1], [-6.83, -1.16, 35.13], [-2.81, 3.82, 46.35], [-4.45, 1.77, 46.47], [-1.83, 1.03, 46.44], [-0.03, 2.83, 46.44], [-5.54, 3.01, 44.21], [-3.77, 4.92, 44.13], [-1.04, 3.94, 44.16], [-2.85, 2.09, 44.16], [-1.13, 2.24, 41.89], [-2.94, 0.36, 41.89], [-3.84, 3.17, 41.89], [-2.03, 5.06, 41.89], [-3.97, 1.43, 39.61], [-2.16, 3.31, 39.61], [-3.06, 6.12, 39.62], [-4.87, 4.26, 39.61], [-3.14, 4.4, 37.27], [-4.96, 2.54, 37.38], [-2.25, 1.58, 37.32], [-0.43, 3.46, 37.35], [-2.28, -0.15, 35.01], [-0.63, 1.91, 35.02], [-1.39, 4.58, 35.07], [-3.29, 2.69, 35.05]], "largest_force_eV_per_A": 0.037}, "notes_on_the_results": {"warnings": ["Spin–orbit coupling may close or invert Bi₂GeTe₄'s gap, so its edges may be out by a few tenths of an eV.", "The comparison with measurements had no search of the whole zone, and took every spin–orbit shift from r²SCAN, so it doesn't test how the edges of Bi₂GeTe₄ are found here."], "why_null": "Values of electron_barrier_eV, hole_barrier_eV and interface_dipole_eV that aren't known to be sound are left out."}, "run_times": ["structure search with the learned potential PET-MAD and D3 (142 atoms): 192 s on 16 vCPUs (AMD EPYC).", "r²SCAN+rVV10 potentials and edges of a bulk crystal in our DFT code (7 atoms): 7 s on 16 vCPUs (AMD EPYC).", "HSE06 band edges of a bulk crystal in our DFT code (7 atoms): 14 s on 16 vCPUs (AMD EPYC).", "r²SCAN+rVV10 relaxation of a slab in our DFT code, 3 runs (70 to 142 atoms): 41 to 241 s each on 16 vCPUs (AMD EPYC, Intel Xeon).", "r²SCAN+rVV10 single point of a slab in our DFT code (142 atoms): 212 s on 60 vCPUs (AMD EPYC).", "r²SCAN+rVV10 single point of a slab in our DFT code, 2 runs (70 to 72 atoms): 51 to 147 s each on 16 vCPUs (AMD EPYC).", "HSE06 band edges of Bi₂GeTe₄, at listed points and over the zone, in our DFT code (7 atoms): 21 s on 16 vCPUs (Intel Xeon).", "HSE06 band edges of Bi₂GeTe₄ over the zone, without and with spin–orbit coupling, each started from r²SCAN, in our DFT code (7 atoms): 93 s on 16 vCPUs (Intel Xeon)."]}